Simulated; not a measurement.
{"formula": "La3Cu2Te7", "space_group": "Ama2", "property": "plasma frequency and Fermi velocity", "method": {"name": "r²SCAN+rVV10", "program": "The DFT code and BoltzTraP2 26.3.1", "known_error": "In our tests on 28 metals, its plasma frequencies missed the measured ones by 13% in the median and were mostly too high, most of all in the magnets Fe and FeSn, at 1.7 and 2.6 times the measured."}, "notes": ["BoltzTraP2 interpolated the bands from 2507 irreducible k-points. The sums over the Fermi surface are at 300 K, without spin–orbit coupling. The plasma frequency is Drude's, unscreened. All electrons are taken to have one mean free path λ, which isn't calculated. Correlations that make electrons heavier are left out."], "caution": "Some of these results are doubtful; see the notes after them.", "values": {"plasma_frequency_eV": 3.39, "rms_fermi_velocity_1e5_m_per_s": 13.5, "resistivity_times_mean_free_path_1e-16_ohm_m2": 57.5, "lowest_plasma_frequency_eV": 0.13, "highest_plasma_frequency_eV": 5.88, "resistivity_times_mean_free_path_along_best_axis_1e-16_ohm_m2": 19.2, "resistivity_times_mean_free_path_along_worst_axis_1e-16_ohm_m2": null}, "structure": {"cell": {"a": 6.231, "b": 19.845, "c": 11.985}, "sites": [["La", "4b", 0.25, 0.0865, 0], ["La", "4b", 0.25, 0.3547, 0.2372], ["La", "4b", 0.25, 0.357, 0.7601], ["Cu", "4b", 0.25, 0.2229, 0.5762], ["Cu", "4b", 0.25, 0.2629, 1.0005], ["Te", "4a", 0, 0, 0.1982], ["Te", "4a", 0, 0, 0.8016], ["Te", "4b", 0.25, 0.1959, 0.1915], ["Te", "4b", 0.25, 0.1976, 0.8021], ["Te", "4b", 0.25, 0.3446, 0.5005], ["Te", "8c", 0.0018, 0.1267, 0.4998]], "relaxed_in": "r²SCAN+rVV10", "starting_structure": "a guess, made by putting other elements into another crystal's structure, and relaxing or resizing it with learned potentials"}, "ground_state": {"method": "r²SCAN+rVV10", "program": "dft", "energy_above_hull_meV_per_atom": 46, "magnetic_order": "none"}, "notes_on_the_results": {"notes": ["The plasma frequency is 5.88 eV along a, 0.15 along c and 0.13 along b, with a root mean square of 3.39. On their own k-mesh, these sums have 0.075 states per eV and atom at the Fermi level.", "The resistivity times λ is 19.2 × 10⁻¹⁶ Ω m² along a, 27000 along c and 38000 along b, with a harmonic mean of 57.5. A product of over 999 isn't given as a value, since it is only rough, and the k-mesh's noise can make it far too low.", "A plasma frequency under 0.2 eV may be mostly the k-mesh's noise.", "Its free electrons move almost only along one direction. Such a metal often opens a gap by a Peierls distortion, which needs a larger cell or less symmetry than the relaxation allows."]}, "run_times": {"this_property": ["r²SCAN+rVV10 single point with band energies, 15 runs (24 atoms, 64 k-points): from 66 s (bands at 27 k-points) to 14 min (bands at 320 k-points) on 16 vCPUs (Intel Xeon), summing to 1.9 h.", "BoltzTraP2, band interpolation and Boltzmann transport, 6 runs (24 atoms, 8 bands): from 3 s (27 irreducible k-points) to 37 s (2,507 irreducible k-points) on 4 vCPUs, summing to 56 s.", "Together these used 31 vCPU-hours."]}}